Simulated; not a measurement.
{"formula": "Mn2Rh3Ge", "space_group": "P-3m1", "property": "magnetic ground state among collinear orders", "method": {"name": "r²SCAN", "program": "dft", "known_error": "On metals of V to Ni other than oxides and halides in our tests, it told rightly whether a magnet has a net moment or is an antiferromagnet in 82 of 96, made strong magnets' net moments 14% too large on average, and gave moments to 13 of 22 that have no magnetic order. Its competing phases and elements may have used any of our builds. Put on one zero, their energies agreed within 0.13 meV per atom in nine of ten, but about one magnetic run in fifty ended in another state."}, "notes": ["The moments are spins alone, and a site's is that within a sphere whose radius is about 0.4 of its atom's shortest bond.", "A label such as Rh1 counts that element's sites, in the structure's order.", "The polarisation is averaged over about 0.1 eV.", "Moments that are too large can reverse the polarisation's sign, as they do in iron.", "In our tests r²SCAN made most magnetic metals' net moments too large, a few by over half. A weak moment can be several times too large, and even a large one may not be real.", "r²SCAN's large moments on Mn made several metals' volumes over 5% too large in our tests."], "caution": "Some of these results are doubtful; see the notes after them.", "values": {"magnetic_order": "ferromagnetic", "kind_of_order_is_decided_in_this_method": true, "net_moment_μB_per_formula_unit": 9.13, "magnetisation_T": 1.29, "site_moments_μB": {"Mn": 3.87, "Rh1": 0.54, "Rh2": 0.43, "Ge": -0.04}, "spin_polarisation_at_fermi_level_percent": 46, "list_of_orders": [{"order": "parallel spins", "energy_meV_per_magnetic_atom": 0}, {"order": "spins opposed in none of the Mn–Mn pairs at 2.99 Å and all at 4.33 Å", "energy_meV_per_magnetic_atom": 60}, {"order": "spins opposed in 1/6 of the Mn–Mn pairs at 2.99 Å and 1/3 at 4.33 Å", "energy_meV_per_magnetic_atom": 64}, {"order": "spins opposed in 2/3 of the Mn–Mn pairs at 2.99 Å and 1/3 at 4.33 Å", "energy_meV_per_magnetic_atom": 75}, {"order": "spins opposed in all of the Mn–Mn pairs at 2.99 Å and all at 4.33 Å", "energy_meV_per_magnetic_atom": 85}]}, "structure": {"cell": {"a": 4.267, "c": 5.248}, "sites": [["Mn", "2d", "1/3", "2/3", 0.1608], ["Rh", "1a", 0, 0, 0], ["Rh", "2d", "1/3", "2/3", 0.6605], ["Ge", "1b", 0, 0, 0.5]], "relaxed_in": "r²SCAN", "starting_structure": "a guess, made by putting other elements into another crystal's structure, and relaxing or resizing it with learned potentials"}, "ground_state": {"method": "r²SCAN", "program": "dft", "energy_above_hull_meV_per_atom": 0}, "notes_on_the_results": {"notes": ["By their coarse meshes of k-points, the list's energies can be several meV off.", "This is the lowest state found from ten collinear starts. The list's distances and energies, per Mn, are from rougher runs with fewer k-points, on the structure relaxed from parallel spins. With the two compared states relaxed and with the full k-points, the best other state lies 55 meV per Mn higher. The list leaves out further states, from +82 up."]}}